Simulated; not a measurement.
{"step": "Hf–O + H₂ → Hf–H + H–O", "site": "one of the stack's own Hf–O bonds", "place": "2.4 Å into the amorphous HfO₂ from interface 1, monolayer WSe₂ under amorphous HfO₂", "stack": "amorphous HfO₂ on monolayer WSe₂", "series": ["the reactions of one bond (at Hf87–O132, one of the stack's own Hf–O bonds) in a stack of amorphous HfO₂ on monolayer WSe₂, by the reagent"], "model": "The clean cell has 210 atoms and is 13.2 × 11.4 Å in the plane. It repeats 6 Å of monolayer WSe₂ and 14 Å of amorphous HfO₂, with no vacuum. The periodic stack alternates unstrained monolayer WSe₂ with amorphous HfO₂, whose outermost O atoms are 12 Å apart, across van der Waals gaps. Two Se atoms have weak bonds, of 3.2 and 3.3 Å, to exposed Hf. The oxide's faces have 2.7 hydroxyl groups per nm². The oxide was melted and quenched alone, between flat walls, on the learned potential NEP89, and then annealed on the learned potential PET-MAD, while a restraint kept the film from polarising along the normal. This one was chosen from 8 that r²SCAN+rVV10 relaxed, by their energies, gaps, built-in fields and odd coordinations. r²SCAN+rVV10 aged it by keeping whichever of 126 local disturbances lowered it, and relaxed its atoms and its period. It is one model of many possible local structures.", "method": "Plane-wave PAW DFT, with waves that fade out about a cutoff of 510 eV and end at 561, the one k-point (¼, ¼, ¼) and 0.01 eV of Gaussian smearing. A model of springs sketched routes for this step, with its possible partners and the sides from which they meet. PET-MAD and another learned potential followed those, and proposed 1 route. The meta-GGA r²SCAN took a single point at each one's top, and relaxed the ends of each, with all atoms free in a fixed lattice. In this stack r²SCAN has rVV10 and HSE06 has D3(BJ), and the others have no dispersion.", "no_result": "No barrier could be calculated, as no route that was tried had both two stable ends and a converged band.", "each_route_in_r²SCAN": ["Its end relaxed to the start's bonds, or most of the way."], "what_one_route's_ends_relaxed_to_in_r²SCAN": {"start": [{"atom": "H211", "bonds_angstrom": {"H212": 0.759}}, {"atom": "H212", "bonds_angstrom": {"H211": 0.759, "Hf74": 2.372}, "bond_angles_degrees": [81.6]}, {"atom": "Hf87", "bonds_angstrom": {"O107": 1.921, "O176": 2.094, "O110": 2.165, "O197": 2.24, "O132": 2.279, "O161": 2.308, "O157": 2.39}}, {"atom": "O132", "bonds_angstrom": {"Hf94": 2.072, "Hf73": 2.114, "Hf87": 2.279}, "bond_angles_degrees": [90.6, 100.1, 148.6]}], "end": [{"atom": "H211", "bonds_angstrom": {"H212": 0.759, "Hf74": 2.37}, "bond_angles_degrees": [81.6]}, {"atom": "H212", "bonds_angstrom": {"H211": 0.759}}, {"atom": "Hf87", "bonds_angstrom": {"O107": 1.921, "O176": 2.094, "O110": 2.166, "O197": 2.239, "O132": 2.279, "O161": 2.308, "O157": 2.39}}, {"atom": "O132", "bonds_angstrom": {"Hf94": 2.072, "Hf73": 2.114, "Hf87": 2.279}, "bond_angles_degrees": [90.5, 100.1, 148.6]}]}, "run_times": ["r²SCAN relaxation (210 atoms): 117 s on 16 vCPUs (AMD EPYC).", "r²SCAN single point with a search for lower states in the DFT code (210 atoms): 329 s on 32 vCPUs (AMD EPYC).", "sketches of the reaction's routes from a model of springs: 4 s on 2 vCPUs (AMD EPYC).", "searches for saddles and their ends with a learned potential, and not DFT (212 atoms): 31 s on one shared H100.", "search of the reaction's routes with the learned potential PET-MAD (212 atoms): 849 s on 16 vCPUs (AMD EPYC).", "r²SCAN single point (212 atoms): 119 s on 16 vCPUs (Intel Xeon).", "r²SCAN relaxation of a reaction's end in the DFT code, 2 runs (212 atoms): 715 to 1,665 s each on 16 vCPUs (AMD EPYC 9755, Intel Xeon)."]}